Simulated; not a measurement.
{"material": "P-6m2 NbN(10-10) on Fd-3m MgAl₂O₄(100)", "family": "metals on semiconductors and insulators", "design": {"substrate": "MgAl2O4", "film": "NbN P-6m2", "fit": 1}, "method": "One abrupt interface between two stoichiometric slabs in vacuum, at 0 K, with the film strained to the substrate. Indices are on the axes of each space group's standard setting. Each crystal was relaxed beforehand in r²SCAN+rVV10 in VASP. The learned potential PET-MAD ranked its faces and endings, and with D3 chose the arrangement, and but for magnetic metals and some other magnets set the film's thinning and inner displacements and each slab's far face, which DFT holds as they are. r²SCAN+rVV10 in our DFT code (PAW, 480 eV, dipole correction) relaxed up to 6 Å on each side of the interface, and the same atoms of each slab alone, for up to three pairs of endings. The values are those of the pair with the highest work of separation less the cost of its two cuts, which is the potential's less what the bare slabs gain in DFT. That pair's bare substrate is then looked up in a table, made once beforehand, of the slabs that this library's calculations relaxed for the same cut of that face. The lowest in the same cell and on the same k-mesh is taken, unless one on another mesh, or in a smaller cell that tiles this one, is clearly lower. Any with more paired anions is passed over. The table's slab is run as it stands, in this cell and on this k-mesh, and here it's 0.81 J/m² lower than the search's own. So the work of separation, the substrate's bare levels and the dipole are that slab's. The bare film is the search's own, and may not be its lowest. The film is then joined to that slab again, as it is wherever under 0.5 J/m² of work is left. On that build the new cell ends 0.75 J/m² below the first, so it's reported, and its positions from the learned potential are that placing's. The single points of both bare slabs are then that build's too, as are the bulk runs that line the slabs up. HSE06's edges are from an earlier build, and keep the places that they have there against the middle of r²SCAN+rVV10's gap. Band edges are those of the unstrained bulk crystals in HSE06, plus any spin–orbit shift, lined up by the atoms' potentials in each slab's middle, and followed to the interface along any field there.", "check_against_measurements": {"summary": "The barriers were compared with published measurements on 249 pairs, whatever face was measured and with a pair's two barriers related by its measured gap, and were 0.45 eV off for electrons and 0.53 for holes (root mean square), with the largest misses on wide gaps. Their differences between two substrates under one metal beat predicting none, though for electrons only narrowly without the gaps of over 5 eV, but those between two metals on one substrate didn't: they were 0.44 eV off against 0.38, though 70% of those measured at 0.2 eV or more had the right sign. The works were compared with those of 62 pairs, mostly from liquid drops on ceramics or glass and then raised by 28% (the median by which the solid metals' calculated surface energies exceed their liquids' measured surface tensions), and were 0.76 J/m² too high on average, most of all on nitrides, SiC and diamond, and their differences were worse than predicting none (1.04 against 0.54 J/m²). The dipole is unchecked. Where two metals' barriers were calculated to differ by 0.65 eV or more, the measured difference was typically a third of that, so a ranking of metals is the calculation's, and may not hold in real contacts. The 25 electron barriers that were calculated at 0.6 eV or less, with 1.5 eV or more for holes, were 0.5 eV too low on average. About a fifth of the library was added after this comparison: most of its magnets, ordered alloys and semimetals, every crystal of over 24 atoms, and those with Pr, Nd or a noble gas. Eleven electron barriers with those metals, seven of them Cr's, were then 0.77 eV off, or 0.43 without Cr on BN, which was 2.2 eV too low. Three more were stopped unfinished.", "properties": {"electron barrier": {"bar": "missed, with an error in a change of substrate of 0.63 eV, against a bar of 0.40 and 1.31 for predicting no change", "least_change_taken_as_resolved": "0.65 eV"}, "hole barrier": {"bar": "missed, with an error in a change of substrate of 0.80 eV, against a bar of 0.40 and 1.71 for predicting no change", "least_change_taken_as_resolved": "0.8 eV"}}, "failed": {"a barrier's change between two metals on one substrate": "an error of 0.44 eV, against a bar of 0.40 and 0.38 for predicting no change", "work of separation": "an error in a change of 1.04 J/m², against a bar of 0.45 and 0.54 for predicting no change"}}, "known_limit": "Against measurements of liquid metals on crystals with a gap, this method's works of separation did worse than predicting no change. They are those of ideal, clean faces, and can be many times the measured ones, above all on diamond, SiC and nitrides. Our DFT code often warns that a k-mesh, which is shifted off Γ, lacks the crystal's symmetry. For 107 bulk crystals with that warning, the HSE06 gaps were within 0.1 eV of VASP's. Its effect on the slabs is untested.", "warnings": ["Nothing tests how far the two crystals would react in time, or whether this interface could be grown. Other faces, endings or oxygen contents can give very different values."], "caution": "Some of these results are doubtful; see the notes after them.", "substrate": {"formula": "MgAl2O4", "space_group": "Fd-3m", "lattice_lengths_A": [8.062, 8.062, 8.062], "face": "(100)", "cells_in_the_ending": 1, "outer_planes_before_relaxing": "AlO₂, Mg at 1.1 Å, Al₂O₄ at 2.1 Å (the cut goes through a plane of Al₂O₄, and leaves it partly filled, with AlO₂)", "on_the_relaxed_bare_face": "each element's outermost atom lies at a depth of 0.0 Å for O, 1.0 Å for Al and 1.2 Å for Mg", "hse06_gap_eV": 7.27, "r2scan_rvv10_gap_without_spin_orbit_coupling_eV": 6.23, "spin_orbit_coupling_included": false, "bare_ionisation_energy_eV": 8.95, "bare_electron_affinity_eV": 1.68}, "film": {"formula": "NbN", "space_group": "P-6m2", "lattice_lengths_A": [2.948, 2.948, 2.873], "face": "(10-10)", "cells_in_the_ending": 1, "outer_planes_before_relaxing": "N, Nb at 0.9 Å, N at 2.6 Å", "on_the_relaxed_bare_face": "each element's outermost atom lies at a depth of 0.0 Å for N and 0.6 Å for Nb", "note": "The lattice lengths are the unstrained crystal's, and the bare levels the strained film's.", "bare_work_function_eV": 5.63}, "fit": "4 cells of NbN(10-10) on 1 of MgAl₂O₄(100), with [1-210] along [011], in 32.5 Å² and 103 atoms; the film is strained by −0.8% and −3.3% in the plane and +1.2% along its normal", "values": {"electron_barrier_eV": null, "hole_barrier_eV": null, "work_of_separation_J_per_m2": null, "shortest_distance_across_A": null, "interface_dipole_eV": null}, "standard_errors": {}, "definitions": {"electron_barrier_eV": "The substrate's conduction edge less the Fermi level.", "hole_barrier_eV": "The Fermi level less the substrate's valence edge.", "work_of_separation_J_per_m2": "The energy to part the interface into two relaxed slabs, with the film still strained.", "shortest_distance_across_A": "The shortest distance between an atom of the substrate and one of the film.", "interface_dipole_eV": "How far joining raises the film's levels against the substrate's, from where a common vacuum level puts them."}, "search": ["MgAl₂O₄ ends, before relaxing and in one cell of its face, in AlO₂, Mg at 1.1 Å, Al₂O₄ at 2.1 Å (the cut goes through a plane of Al₂O₄, and leaves it partly filled, with AlO₂)", "NbN ends, before relaxing and in one cell of its face, in N, Nb at 0.9 Å, N at 2.6 Å"], "other_endings": [], "bonding": null, "structure": {"cell_A": [[5.7, 0.0, 0.0], [0.0, 5.7, 0.0], [0.0, 0.0, 44.8]], "symbols": "O Al O Mg O O Al Al O O Mg O O Al Al O O Mg O O Al Al O O Mg O O Al Al O O Mg O O Al Al O O Mg O O Al Al O O Mg O O Al Al O O Mg O O Al Al O O Mg O Al O Nb N Nb N Nb N Nb N Nb N Nb N Nb N Nb N Nb N Nb N Nb N Nb N Nb N Nb N Nb N Nb N Nb N Nb N Nb N Nb N", "substrate_atoms": 63, "positions_from_the_learned_potential_A": [[1.28, 3.2, 6.71], [5.66, 3.94, 7.35], [4.09, 4.57, 7.26], [2.75, 3.1, 7.89], [5.61, 1.12, 8.96], [0.09, 4.37, 9.09], [4.18, 5.61, 9.0], [1.35, 0.05, 9.32], [2.71, 4.44, 9.33], [2.79, 1.27, 9.06], [0.01, 2.7, 10.13], [1.56, 0.08, 11.13], [4.09, 0.01, 11.01], [2.87, 1.45, 11.15], [2.83, 4.28, 11.17], [4.12, 2.85, 11.25], [1.57, 2.84, 11.27], [5.64, 5.7, 12.17], [2.85, 4.12, 13.07], [2.85, 1.58, 13.07], [1.43, 2.85, 13.17], [4.28, 2.85, 13.17], [0.0, 1.58, 13.28], [0.0, 4.12, 13.28], [2.85, 0.0, 14.18], [4.43, 2.85, 15.08], [1.27, 2.85, 15.08], [0.0, 4.28, 15.19], [0.0, 1.43, 15.19], [1.27, 0.0, 15.3], [4.43, 0.0, 15.3], [2.85, 2.85, 16.2], [0.0, 1.27, 17.1], [0.0, 4.43, 17.1], [4.28, 0.0, 17.2], [1.43, 0.0, 17.2], [2.85, 4.43, 17.31], [2.85, 1.27, 17.31], [0.0, 2.85, 18.21], [1.58, 0.0, 19.11], [4.12, 0.0, 19.11], [2.85, 1.43, 19.22], [2.85, 4.28, 19.22], [4.12, 2.85, 19.33], [1.58, 2.85, 19.33], [0.0, 0.04, 20.21], [2.85, 4.09, 21.15], [2.85, 1.58, 21.15], [1.39, 2.8, 21.25], [4.31, 2.8, 21.25], [0.0, 1.63, 21.23], [0.0, 4.18, 21.37], [2.85, 5.69, 22.17], [4.38, 2.93, 23.22], [1.32, 2.93, 23.22], [0.0, 4.32, 23.16], [4.34, 1.47, 24.37], [1.44, 5.49, 23.61], [4.26, 5.49, 23.61], [2.85, 3.84, 24.14], [0.0, 1.56, 25.36], [1.36, 1.47, 24.37], [2.85, 1.97, 25.08], [5.69, 4.65, 38.09], [4.27, 3.22, 37.19], [4.27, 4.65, 35.5], [2.84, 3.22, 34.63], [5.69, 4.65, 32.91], [4.27, 3.22, 32.04], [4.27, 4.65, 30.32], [2.84, 3.22, 29.46], [2.84, 4.65, 27.7], [4.27, 3.22, 27.06], [2.84, 4.65, 38.09], [1.42, 3.22, 37.19], [1.42, 4.65, 35.5], [5.69, 3.22, 34.63], [2.84, 4.65, 32.91], [1.42, 3.22, 32.04], [1.42, 4.65, 30.32], [5.69, 3.22, 29.46], [5.69, 4.65, 27.7], [1.42, 3.22, 27.06], [5.69, 1.8, 38.09], [4.27, 0.37, 37.19], [4.27, 1.8, 35.5], [2.84, 0.37, 34.63], [5.69, 1.8, 32.91], [4.27, 0.37, 32.04], [4.27, 1.8, 30.32], [2.84, 0.37, 29.46], [2.84, 1.8, 27.7], [4.27, 0.37, 27.06], [2.84, 1.8, 38.09], [1.42, 0.37, 37.19], [1.42, 1.8, 35.5], [5.69, 0.37, 34.63], [2.84, 1.8, 32.91], [1.42, 0.37, 32.04], [1.42, 1.8, 30.32], [5.69, 0.37, 29.46], [5.69, 1.8, 27.7], [1.42, 0.37, 27.07]], "relaxed_positions_A": [[1.28, 3.2, 6.71], [5.66, 3.94, 7.35], [4.09, 4.57, 7.26], [2.75, 3.1, 7.89], [5.61, 1.12, 8.96], [0.09, 4.37, 9.09], [4.18, 5.61, 9.0], [1.35, 0.05, 9.32], [2.71, 4.44, 9.33], [2.79, 1.27, 9.06], [0.01, 2.7, 10.13], [1.56, 0.08, 11.13], [4.09, 0.01, 11.01], [2.87, 1.45, 11.15], [2.83, 4.28, 11.17], [4.12, 2.85, 11.25], [1.57, 2.84, 11.27], [5.64, 5.7, 12.17], [2.85, 4.12, 13.07], [2.85, 1.58, 13.07], [1.43, 2.85, 13.17], [4.28, 2.85, 13.17], [0.0, 1.58, 13.28], [0.0, 4.12, 13.28], [2.85, 0.0, 14.18], [4.43, 2.85, 15.08], [1.27, 2.85, 15.08], [0.0, 4.28, 15.19], [0.0, 1.43, 15.19], [1.27, 0.0, 15.3], [4.43, 0.0, 15.3], [2.85, 2.85, 16.2], [0.0, 1.27, 17.1], [0.0, 4.43, 17.1], [4.28, 0.0, 17.2], [1.43, 0.0, 17.2], [2.85, 4.43, 17.31], [2.85, 1.27, 17.31], [0.0, 2.85, 18.21], [1.58, 0.0, 19.11], [4.12, 0.0, 19.11], [2.85, 1.43, 19.22], [2.85, 4.28, 19.22], [4.12, 2.85, 19.33], [1.58, 2.85, 19.33], [-0.0, 0.06, 20.22], [2.85, 4.09, 21.12], [2.85, 1.56, 21.17], [1.4, 2.81, 21.26], [4.3, 2.81, 21.26], [-0.0, 1.65, 21.27], [-0.0, 4.19, 21.38], [2.85, 5.65, 22.17], [4.33, 2.98, 23.22], [1.37, 2.98, 23.22], [-0.0, 4.33, 23.17], [4.33, 1.49, 24.29], [1.41, 5.54, 23.6], [4.29, 5.54, 23.6], [2.85, 3.89, 24.42], [-0.0, 1.84, 25.23], [1.37, 1.49, 24.29], [2.85, 1.92, 25.09], [5.69, 4.84, 37.91], [4.27, 3.41, 37.01], [4.27, 4.83, 35.33], [2.84, 3.41, 34.45], [5.7, 4.83, 32.73], [4.28, 3.41, 31.86], [4.28, 4.83, 30.15], [2.85, 3.4, 29.27], [2.85, 4.84, 27.59], [4.25, 3.48, 26.82], [2.84, 4.84, 37.91], [1.42, 3.41, 37.01], [1.42, 4.83, 35.33], [5.69, 3.41, 34.45], [2.85, 4.83, 32.73], [1.42, 3.41, 31.86], [1.42, 4.83, 30.15], [5.7, 3.4, 29.25], [5.7, 4.84, 27.54], [1.45, 3.48, 26.82], [5.69, 1.99, 37.91], [4.27, 0.56, 37.01], [4.27, 1.98, 35.33], [2.84, 0.56, 34.45], [5.7, 1.98, 32.73], [4.28, 0.56, 31.86], [4.28, 1.98, 30.12], [2.85, 0.57, 29.29], [2.85, 1.98, 27.44], [4.26, 0.5, 26.91], [2.84, 1.99, 37.91], [1.42, 0.56, 37.01], [1.42, 1.98, 35.33], [5.69, 0.56, 34.45], [2.85, 1.98, 32.73], [1.42, 0.56, 31.86], [1.42, 1.98, 30.12], [5.7, 0.57, 29.27], [5.7, 1.98, 27.39], [1.44, 0.5, 26.91]], "largest_force_eV_per_A": 0.065}, "notes_on_the_results": {"warnings": ["MgAl₂O₄'s bare levels, and so the dipole, are those of its partly filled plane, and may be far from a real surface's. So may the line-up, where the crystals hardly bond.", "The joined cell has rearranged, moving an atom of O in MgAl₂O₄ by 3.1 Å, and another search could end elsewhere.", "Alone, the slab of MgAl₂O₄ has rearranged, moving an atom of O by 2.8 Å, much as in the joined cell. Its bare levels are that slab's, and the work is measured against it.", "The comparison with measurements had each search's own bare slabs and joined cell, so it doesn't test a work that is found this way."], "why_null": "Values of electron_barrier_eV, hole_barrier_eV, work_of_separation_J_per_m2, shortest_distance_across_A, interface_dipole_eV and bonding that aren't known to be sound are left out."}, "run_times": ["structure search with the learned potential PET-MAD and D3 (103 atoms): 253 s on 16 vCPUs (AMD EPYC).", "r²SCAN+rVV10 potentials and edges of a bulk crystal in our DFT code (14 atoms): 4 s on 16 vCPUs (AMD EPYC).", "HSE06 band edges of a bulk crystal in our DFT code (14 atoms): 11 s on 16 vCPUs (Intel Xeon).", "r²SCAN+rVV10 relaxation of a slab in our DFT code, 3 runs (40 to 103 atoms): 31 to 538 s each on 16 vCPUs (AMD EPYC).", "r²SCAN+rVV10 single point of a slab in our DFT code, 3 runs (40 to 103 atoms): 42 to 159 s each on 16 vCPUs (AMD EPYC, Intel Xeon).", "r²SCAN+rVV10 single point of the table's slab in our DFT code (63 atoms): 81 s on 16 vCPUs (Intel Xeon).", "r²SCAN+rVV10 single point of a slab in our DFT code, 2 runs (103 atoms): 97 to 155 s each on 16 vCPUs (AMD EPYC, Intel Xeon).", "r²SCAN+rVV10 single point of a slab in our DFT code, 2 runs (40 to 63 atoms): 55 to 79 s each on 8 vCPUs (AMD EPYC).", "potentials and band edges of a bulk crystal in our DFT code, in r²SCAN+rVV10 (14 atoms): 9 s on 16 vCPUs (AMD EPYC).", "search of a film's placings with the learned potential PET-MAD and D3 (103 atoms): 52 s on 16 vCPUs (Intel Xeon).", "r²SCAN+rVV10 relaxation of a slab in our DFT code (103 atoms): 279 s on 16 vCPUs (AMD EPYC).", "HSE06 band edges of MgAl₂O₄, at listed points and over the zone, in our DFT code (14 atoms): 17 s on 16 vCPUs (AMD EPYC)."]}